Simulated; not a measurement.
{"formula": "KCmSiSe4", "space_group": "P2_1", "property": "magnetic ground state among collinear orders", "method": {"name": "r²SCAN+rVV10", "program": "dft", "known_error": "On compounds of Ce, Yb and the actinides in our tests, it told rightly whether a magnet has a net moment or is an antiferromagnet in 29 of 41, and gave moments to 30 of 43 that have no magnetic order."}, "notes": ["The moments are spins alone, and a site's is that within a sphere whose radius is about 0.4 of its atom's shortest bond.", "The values with spin–orbit coupling rest on a further run, with no atom moved and the spins started along c. All the others leave it out.", "Nearly all the compounds of Cm from which the hull is built are copies of like elements' compounds, so a missing competing phase is likelier than usual.", "The gap in r²SCAN+rVV10 is typically 20 to 30% too narrow, by our tests.", "With spin–orbit coupling a gap in r²SCAN+rVV10 is usually too narrow, so it needn't be nearer the real one than the gap without."], "caution": "Some of these results are doubtful; see the notes after them.", "values": {"magnetic_order": "antiferromagnetic", "kind_of_order_is_decided_in_this_method": true, "net_moment_μB_per_formula_unit": 0.0, "site_moments_μB": {"Cm": [6.79, -6.79]}, "with_spin_orbit": {"sizes_of_spin_moments_μB": {"Cm": 6.62}}, "without_it_on_the_same_k_points": {"sizes_of_spin_moments_μB": {"Cm": 6.78}}, "list_of_orders": [{"order": "the ground state's order (spins opposed in all of the Cm–Cm pairs at 4.55 Å, none at 5.29 Å, all at 6.70 Å and all at 8.36 Å)", "energy_meV_per_magnetic_atom": -1.9}, {"order": "spins opposed in all of the Cm–Cm pairs at 4.55 Å, none at 5.29 Å, all at 6.70 Å and none at 8.36 Å", "energy_meV_per_magnetic_atom": -1.9}, {"order": "spins opposed in all of the Cm–Cm pairs at 4.55 Å, all at 5.29 Å, none at 6.70 Å and all at 8.36 Å", "energy_meV_per_magnetic_atom": -1.6}, {"order": "spins opposed in all of the Cm–Cm pairs at 4.55 Å, all at 5.29 Å, none at 6.70 Å and none at 8.36 Å", "energy_meV_per_magnetic_atom": -1.6}, {"order": "parallel spins", "energy_meV_per_magnetic_atom": 0}]}, "structure": {"cell": {"a": 6.702, "b": 6.941, "c": 8.831, "beta": 108.01}, "sites": [["K", "2a", 0.2396, 0, 0.4366], ["Cm", "2a", 0.2693, 0.0118, 0.9476], ["Si", "2a", 0.284, 0.4768, 0.182], ["Se", "2a", 0.0829, 0.4269, 0.9261], ["Se", "2a", 0.0876, 0.4756, 0.3465], ["Se", "2a", 0.4705, 0.739, 0.7684], ["Se", "2a", 0.4854, 0.7468, 0.216]], "relaxed_in": "r²SCAN+rVV10", "starting_structure": "a guess, made by putting other elements into another crystal's structure, with its cell estimated from like compounds, by learned potentials and a fit to DFT's volumes"}, "ground_state": {"method": "r²SCAN+rVV10", "program": "dft", "energy_above_hull_meV_per_atom": 0}, "notes_on_the_results": {"notes": ["By their coarse meshes of k-points, the list's energies can be several meV off.", "Spins are opposed in all of the Cm–Cm pairs at 4.55 Å and in none at 5.29 Å. The spins form (1 0 −1) layers 2.2 to 3.9 Å apart, two up and two down.", "This is the lowest state found from ten collinear starts. The list's distances and energies, per Cm, are from rougher runs with fewer k-points, on the structure relaxed from parallel spins. With the full k-points, and relaxed only where that promised a gain, this state lies 1.9 meV per Cm below parallel spins. Relaxing this order promised next to no gain, so its structure is the one to which the parallel start relaxed. The list leaves out further states, from −0.9 up.", "The ground state's band edges weren't searched for again with spin–orbit coupling, so its gap with that may be too wide."]}}